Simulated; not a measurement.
{"material": "amorphous Ge₂₁Ga₇S₄₂.₅Te₂₉.₅", "family": "chalcogenide glasses", "design": {"Ge": 21, "As": 0, "Sb": 0, "Si": 0, "Ga": 7, "chalcogens": {"S": 59, "Te": 41}}, "nominal_atomic_percent": {"Ge": 21, "Ga": 7, "S": 42.48, "Te": 29.52}, "method": "One small cell of this glass, which a learned potential quenched from the melt. r²SCAN-D3 in the DFT code relaxed the atoms without spin, in a cell whose volume the potential had set, and HSE06 was run on the result. A gap lies between a cell's highest filled and lowest empty levels at Γ. The gap without tail states leaves about four orbitals per hundred atoms out of each band. The formation energy is from the elements' crystals, with no correction. The quench is many orders of magnitude faster than any real melt's, and the glass has no hydrogen or pores, so a deposited film may be denser or lighter. This composition may crystallise or unmix when it is really melted. In tests r²SCAN-D3 lowered the potential's resting cells by 20 to 75 meV/atom, so the potential's structures are approximate.", "check_against_measurements": "None of these values has been checked against measurements.", "atoms_in_the_cell": {"Ga": 6, "Ge": 17, "S": 35, "Te": 24}, "shows_crystalline_order": false, "formation_energy_ev_per_atom": -0.241, "r2scan_gap_ev": 0.104, "r2scan_gap_without_tail_states_ev": 1.496, "hse06_gap_ev": 0.239, "hse06_gap_without_tail_states_ev": 1.95, "relaxation": {"converged": true, "steps": 10, "energy_change_ev": -1.008, "largest_force_left_ev_per_angstrom": 0.053}, "structure_from_the_learned_potential": {"cubic_cell_side_angstrom": 13.513, "positions_angstrom": {"Ga": [[1.675, 2.729, 1.078], [9.11, 11.672, 7.675], [13.118, 0.58, 12.413], [11.949, 0.953, 6.486], [13.135, 0.325, 2.753], [8.71, 9.56, 11.88]], "Ge": [[1.248, 12.543, 5.485], [7.64, 9.928, 4.881], [10.865, 0.48, 9.625], [8.332, 1.033, 5.907], [2.891, 1.084, 11.729], [11.783, 8.009, 11.851], [9.092, 0.79, 2.527], [0.489, 8.597, 0.872], [13.121, 6.909, 3.683], [11.287, 10.706, 10.051], [5.367, 9.051, 0.255], [0.033, 3.571, 4.414], [0.651, 5.897, 7.04], [2.102, 11.123, 12.61], [6.492, 6.764, 6.013], [12.913, 10.39, 3.555], [7.693, 10.919, 2.01]], "S": [[3.149, 1.068, 0.426], [12.058, 1.819, 4.285], [1.886, 3.53, 3.239], [9.666, 7.572, 11.331], [11.869, 8.969, 0.372], [7.128, 10.926, 6.773], [1.138, 7.229, 5.281], [11.62, 8.56, 3.73], [12.431, 12.445, 9.25], [5.999, 10.388, 3.398], [10.976, 1.066, 11.744], [8.254, 7.76, 5.047], [10.139, 9.805, 8.39], [0.923, 1.809, 11.052], [0.599, 0.535, 6.946], [12.915, 9.25, 10.376], [9.268, 10.742, 3.571], [7.748, 9.129, 0.567], [0.09, 11.951, 13.039], [13.039, 1.829, 0.956], [0.559, 6.515, 1.684], [12.957, 6.097, 11.863], [12.208, 6.407, 8.013], [11.824, 12.016, 2.512], [1.308, 9.922, 2.484], [8.793, 13.153, 9.411], [1.86, 8.842, 12.628], [10.161, 12.999, 6.024], [11.93, 5.085, 4.078], [7.319, 0.495, 4.018], [1.683, 13.3, 3.451], [11.135, 2.197, 8.2], [0.757, 3.727, 6.535], [10.238, 11.212, 11.938], [13.395, 10.786, 5.694]], "Te": [[12.122, 4.898, 9.922], [6.209, 4.398, 4.96], [2.332, 4.734, 12.927], [6.461, 0.971, 7.778], [2.547, 6.118, 8.81], [4.549, 7.309, 2.05], [4.477, 2.834, 10.537], [8.86, 3.746, 5.631], [8.568, 4.284, 8.509], [3.609, 11.888, 6.347], [4.295, 1.046, 6.119], [4.841, 5.107, 0.443], [3.165, 12.267, 10.538], [6.708, 10.315, 10.39], [8.558, 3.436, 2.179], [8.109, 4.581, 11.782], [6.861, 6.436, 8.569], [3.361, 8.638, 8.065], [5.13, 8.272, 11.29], [4.221, 11.382, 0.637], [6.78, 2.144, 11.847], [10.159, 3.928, 0.049], [7.646, 13.07, 0.631], [4.369, 8.177, 5.544]]}}, "structure_relaxed_by_dft": {"cubic_cell_side_angstrom": 13.513, "positions_angstrom": {"Ga": [[1.708, 2.734, 1.041], [9.137, 11.821, 7.604], [13.2, 0.634, 12.379], [11.994, 0.93, 6.433], [13.181, 0.291, 2.715], [8.609, 9.469, 11.853]], "Ge": [[1.304, 12.537, 5.517], [7.602, 10.0, 4.873], [10.866, 0.5, 9.655], [8.128, 1.027, 5.83], [3.025, 1.059, 11.778], [11.789, 7.936, 11.808], [9.142, 0.718, 2.534], [0.503, 8.604, 0.857], [13.178, 6.96, 3.636], [11.188, 10.65, 9.98], [5.219, 8.998, 0.312], [0.037, 3.573, 4.331], [0.553, 5.866, 6.957], [2.139, 11.163, 12.616], [6.6, 6.914, 6.295], [12.903, 10.434, 3.509], [7.638, 10.916, 1.988]], "S": [[3.262, 1.071, 0.476], [12.068, 1.836, 4.25], [1.927, 3.492, 3.214], [9.66, 7.509, 11.339], [11.849, 8.796, 0.345], [7.136, 11.254, 6.633], [1.135, 7.235, 5.296], [11.633, 8.578, 3.668], [12.374, 12.421, 9.315], [5.938, 10.344, 3.388], [11.077, 1.285, 11.707], [8.287, 7.88, 5.196], [10.05, 9.895, 8.232], [1.073, 1.863, 11.082], [0.597, 0.492, 6.997], [12.808, 9.174, 10.281], [9.231, 10.717, 3.531], [7.591, 9.116, 0.497], [0.134, 11.994, 13.027], [13.102, 1.795, 0.95], [0.751, 6.561, 1.717], [12.918, 6.018, 11.71], [12.071, 6.365, 7.88], [11.787, 12.065, 2.492], [1.278, 9.965, 2.442], [8.777, 13.281, 9.318], [1.858, 8.867, 12.611], [10.071, 13.17, 5.878], [11.972, 5.109, 3.897], [7.209, 0.599, 3.898], [1.706, 13.318, 3.482], [11.217, 2.166, 8.171], [0.684, 3.696, 6.456], [10.067, 11.156, 11.834], [13.352, 10.86, 5.641]], "Te": [[12.089, 4.852, 9.732], [6.139, 4.553, 5.275], [2.41, 4.682, 12.929], [6.359, 1.11, 7.85], [2.488, 5.875, 8.695], [4.603, 7.268, 2.167], [4.798, 2.648, 10.582], [8.771, 3.751, 5.556], [8.533, 4.188, 8.657], [3.705, 11.932, 6.262], [4.257, 1.168, 6.14], [4.776, 4.937, 0.788], [3.268, 12.258, 10.532], [6.619, 9.712, 10.142], [8.31, 3.335, 2.213], [8.256, 4.654, 11.883], [7.163, 6.575, 8.852], [3.373, 8.414, 8.266], [4.921, 8.003, 11.416], [4.199, 11.375, 0.759], [7.208, 2.052, 11.776], [10.055, 4.428, 0.47], [7.619, 13.04, 0.603], [4.446, 8.24, 5.753]]}}, "run_times": ["a learned potential's quench at 0.5 K/ps in LAMMPS, 4 melts to a run, 4 runs (400 atoms): 6,420 to 6,956 s each on 4 vCPUs (AMD EPYC).", "a learned potential's quench of 6 small cells in LAMMPS (81 atoms): 417 s on 4 vCPUs (AMD EPYC).", "r²SCAN-D3 relaxation, 6 runs (79 to 82 atoms): 131 to 433 s each on 16 vCPUs (AMD EPYC, Intel Xeon).", "r²SCAN-D3 single point, 6 runs (79 to 82 atoms): 12 to 23 s each on 16 vCPUs (AMD EPYC, Intel Xeon).", "HSE06 single point, 6 runs (79 to 82 atoms): 20 to 49 s each on 16 vCPUs (AMD EPYC, Intel Xeon)."]}